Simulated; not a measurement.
{"formula": "Ra3PaO6", "space_group": "R-3", "property": "Bader charges", "method": {"name": "r²SCAN, with Bader's analysis of the density", "program": "our DFT code", "known_error": "In our tests on over 100 crystals, our DFT code's and VASP's mean charges of an element differed by 0.01 e in the median, and by about 0.3 e at most, in perchlorates, where our DFT code's match a calculation with all the electrons."}, "notes": ["A Bader charge is not an oxidation state: in a salt it's usually smaller, and in an alloy it also counts how the atoms share the space.", "Our own script averages the atoms' charges, and gives any maximum of the density on a bond between two like atoms of a non-metal or metalloid to those atoms.", "Electrons between the atoms, as in an electride, count as an atom's unless the density has a maximum there.", "The values leave out spin–orbit coupling.", "The remaining notes are on the crystal's structure and ground state.", "Nearly all the compounds of Ra from which the hull is built are copies of like elements' compounds, so a missing competing phase is likelier than usual.", "Few compounds of Pa have been made, so a missing competing phase is likelier than usual.", "The ground state's two gaps alone don't show whether spin–orbit coupling has inverted the bands.", "Without a U, r²SCAN can turn an insulating oxide or halide with moments into a metal.", "r²SCAN can give a metal moments that are too large, or that the real one lacks, and can choose the wrong order."], "caution": "The crystal's structure or ground state is in some doubt; see the notes after the results.", "values": {"mean_charges_e": {"Ra": 1.62, "Pa": 2.9, "O": -1.29}, "mean_basin_volumes_Å3": {"Ra": 31.0, "Pa": 15.9, "O": 18.4}}, "structure": {"cell": {"a": 10.866, "c": 12.927}, "sites": [["Ra", "18f", 0.0334, 0.2666, 0.2153], ["Pa", "3a", 0, 0, 0], ["Pa", "3b", 0, 0, 0.5], ["O", "18f", 0.0227, 0.1649, 0.8952], ["O", "18f", 0.0256, 0.1822, 0.4134]], "relaxed_in": "r²SCAN", "starting_structure": "a guess, made by putting other elements into another crystal's structure, with its cell estimated from like compounds, by learned potentials and a fit to DFT's volumes"}, "ground_state": {"method": "r²SCAN", "program": "our DFT code", "energy_above_hull_meV_per_atom": 44, "magnetic_order": "ferromagnetic", "kind_of_order_is_decided_in_this_method": false}, "notes_on_the_results": {"notes": ["The remaining notes are on the crystal's structure and ground state.", "The magnetic order is undecided, since a rougher run with opposed spins, which are slight within the atomic spheres, ended near or below parallel spins and wasn't followed up."]}, "run_times": {"this_property": ["Our DFT code, r²SCAN single point with Bader charges (20 atoms, 250 k-points, spin-polarised): 2.2 min on 16 vCPUs (Intel Xeon)."]}}